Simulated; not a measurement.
{"material": "P2₁/m MoTe₂(001) on R-3 Y₆WO₁₂(11-20)", "family": "metals on semiconductors and insulators", "design": {"substrate": "Y6WO12", "film": "MoTe2 P2_1/m", "fit": 1}, "method": "One abrupt interface between two stoichiometric slabs in vacuum, at 0 K, with the film strained to the substrate. Indices are on the axes of each space group's standard setting. Each crystal was relaxed beforehand in r²SCAN+rVV10 in VASP. The learned potential PET-MAD ranked its faces and endings, and with D3 chose the arrangement, and but for magnetic metals and some other magnets set the film's thinning and inner displacements and each slab's far face, which DFT holds as they are. r²SCAN+rVV10 in our DFT code (PAW, 480 eV, dipole correction) relaxed up to 6 Å on each side of the interface, and the same atoms of each slab alone, for up to three pairs of endings. The values are those of the pair with the highest work of separation less the cost of its two cuts, which is the potential's less what the bare slabs gain in DFT. Band edges are those of the unstrained bulk crystals in HSE06, plus any spin–orbit shift from r²SCAN in VASP, lined up by the atoms' potentials in each slab's middle, and followed to the interface along any field there.", "check_against_measurements": {"summary": "The barriers were compared with published measurements on 249 pairs, whatever face was measured and with a pair's two barriers related by its measured gap, and were 0.45 eV off for electrons and 0.53 for holes (root mean square), with the largest misses on wide gaps. Their differences between two substrates under one metal beat predicting none, though for electrons only narrowly without the gaps of over 5 eV, but those between two metals on one substrate didn't: they were 0.44 eV off against 0.38, though 70% of those measured at 0.2 eV or more had the right sign. The works were compared with those of 62 pairs, mostly from liquid drops on ceramics or glass and then raised by 28% (the median by which the solid metals' calculated surface energies exceed their liquids' measured surface tensions), and were 0.76 J/m² too high on average, most of all on nitrides, SiC and diamond, and their differences were worse than predicting none (1.04 against 0.54 J/m²). The dipole is unchecked. Where two metals' barriers were calculated to differ by 0.65 eV or more, the measured difference was typically a third of that, so a ranking of metals is the calculation's, and may not hold in real contacts. The 25 electron barriers that were calculated at 0.6 eV or less, with 1.5 eV or more for holes, were 0.5 eV too low on average. About a fifth of the library was added after this comparison: most of its magnets, ordered alloys and semimetals, every crystal of over 24 atoms, and those with Pr, Nd or a noble gas. Eleven electron barriers with those metals, seven of them Cr's, were then 0.77 eV off, or 0.43 without Cr on BN, which was 2.2 eV too low. Three more were stopped unfinished.", "properties": {"electron barrier": {"bar": "missed, with an error in a change of substrate of 0.63 eV, against a bar of 0.40 and 1.31 for predicting no change", "least_change_taken_as_resolved": "0.65 eV"}, "hole barrier": {"bar": "missed, with an error in a change of substrate of 0.80 eV, against a bar of 0.40 and 1.71 for predicting no change", "least_change_taken_as_resolved": "0.8 eV"}}, "failed": {"a barrier's change between two metals on one substrate": "an error of 0.44 eV, against a bar of 0.40 and 0.38 for predicting no change", "work of separation": "an error in a change of 1.04 J/m², against a bar of 0.45 and 0.54 for predicting no change"}}, "known_limit": "Against measurements of liquid metals on crystals with a gap, this method's works of separation did worse than predicting no change. They are those of ideal, clean faces, and can be many times the measured ones, above all on diamond, SiC and nitrides.", "warnings": ["Nothing tests how far the two crystals would react in time, or whether this interface could be grown. Other faces, endings or oxygen contents can give very different values."], "caution": "Some of these results are doubtful; see the notes after them.", "substrate": {"formula": "Y6WO12", "space_group": "R-3", "lattice_lengths_A": [9.737, 9.737, 9.293], "face": "(11-20)", "cells_in_the_ending": 1, "outer_planes_before_relaxing": "YO, YO at 0.8 Å, O₂ at 1.1 Å, YO at 1.5 Å", "on_the_relaxed_bare_face": "each element's outermost atom lies at a depth of 0.0 Å for O, 0.0 Å for Y and 2.0 Å for W", "hse06_gap_eV": 4.42, "r2scan_rvv10_gap_without_spin_orbit_coupling_eV": 3.46, "spin_orbit_coupling_included": true, "bare_ionisation_energy_eV": 5.15, "bare_electron_affinity_eV": 0.74}, "film": {"formula": "MoTe2", "space_group": "P2_1/m", "lattice_lengths_A": [6.331, 3.497, 14.167], "face": "(001)", "cells_in_the_ending": 1, "outer_planes_before_relaxing": "Te, Te at 0.6 Å, Mo₂ at 2.1 Å", "on_the_relaxed_bare_face": "each element's outermost atom lies at a depth of 0.0 Å for Te and 2.0 Å for Mo", "note": "The lattice lengths are the unstrained crystal's, and the bare levels the strained film's.", "bare_work_function_eV": 4.51}, "fit": "5 cells of MoTe₂(001) on 2 of Y₆WO₁₂(11-20), with [1-20] along [0001], in 104.5 Å² and 212 atoms; the film is strained by −0.7% and −4.9% in the plane and +4.3% along its normal", "values": {"electron_barrier_eV": 3.26, "hole_barrier_eV": 1.16, "work_of_separation_J_per_m2": 0.51, "shortest_distance_across_A": 3.15, "interface_dipole_eV": 0.52}, "standard_errors": {"interface_dipole_eV": 0.01}, "definitions": {"electron_barrier_eV": "The substrate's conduction edge less the Fermi level.", "hole_barrier_eV": "The Fermi level less the substrate's valence edge.", "work_of_separation_J_per_m2": "The energy to part the interface into two relaxed slabs, with the film still strained.", "shortest_distance_across_A": "The shortest distance between an atom of the substrate and one of the film.", "interface_dipole_eV": "How far joining raises the film's levels against the substrate's, from where a common vacuum level puts them.", "standard_errors": "Rough allowances for tied endings, a field in a slab, charge in r²SCAN's bands or a semimetal's gap on the k-mesh. They aren't statistical, and leave out the method's own error."}, "search": ["the learned potential PET-MAD, with D3's dispersion, relaxed 32 placings of 2 pairs of endings, and has a work of separation of 0.70 J/m² for this one", "Y₆WO₁₂ ends, before relaxing and in one cell of its face, in YO, YO at 0.8 Å, O₂ at 1.1 Å, YO at 1.5 Å", "MoTe₂ ends, before relaxing and in one cell of its face, in Te, Te at 0.6 Å, Mo₂ at 2.1 Å"], "other_endings": ["in the same DFT with MoTe₂ ending in another arrangement of the same planes, which ranks 0.00 J/m² behind: electron barrier 3.27 eV, hole barrier 1.15 eV, dipole +0.51 eV and work of separation 0.51 J/m², with a bare work function of 4.51 eV for MoTe₂ and Te–Y nearest across (its joined cell's furthest atom, of Y, moved 0.39 Å)", "another pair of endings ties with the first, in this ranking or in the potential's alone, so its values could have come first"], "bonding": "shortest distance across 3.15 Å (Te–Y, the film's atom first); contacts within 1.17 times their covalent radii and 0.7 Å of both atoms' shortest: Te–Y 5.7 per nm² at 3.15–3.76 Å", "structure": {"cell_A": [[4.485, 8.139, 0.0], [-8.352, 8.139, 0.0], [0.0, 0.0, 46.08]], "symbols": "Y O O Y O O Y O O W O O Y O O Y O O Y Y O O Y O O Y O O W O O Y O O Y O O Y Y O O Y O O Y O O W O O Y O O Y O O Y Y O O Y O O Y O O W O O Y O O Y O O Y Y O O Y O O Y O O W O O Y O O Y O O Y Y O O Y O O Y O O W O O Y O O Y O O Y Y O O Y O O Y O O W O O Y O O Y O O Y Y O O Y O O Y O O W O O Y O O Y O O Y Te Te Mo Mo Te Te Te Te Mo Mo Te Te Te Te Mo Mo Te Te Te Te Mo Mo Te Te Te Te Mo Mo Te Te Te Te Mo Mo Te Te Te Te Mo Mo Te Te Te Te Mo Mo Te Te Te Te Mo Mo Te Te Te Te Mo Mo Te Te", "substrate_atoms": 152, "positions_from_the_learned_potential_A": [[-4.29, 9.08, 6.8], [1.24, 7.07, 6.8], [-3.29, 10.96, 7.52], [-0.73, 7.63, 7.69], [-6.14, 9.61, 7.55], [-3.49, 13.68, 7.81], [2.58, 5.82, 8.09], [3.51, 8.03, 7.98], [0.83, 4.33, 8.45], [-0.94, 4.03, 8.83], [-4.84, 12.11, 9.4], [-7.22, 8.24, 9.71], [-6.39, 10.44, 9.63], [-0.37, 2.58, 10.03], [2.26, 6.58, 10.03], [-2.91, 8.5, 10.35], [-0.83, 5.13, 10.53], [-4.92, 9.09, 10.86], [0.32, 7.11, 11.18], [-5.1, 13.2, 11.43], [-6.31, 11.26, 11.7], [-4.08, 15.2, 12.13], [0.03, 3.76, 12.28], [1.28, 5.66, 12.49], [-2.5, 9.64, 12.65], [-4.87, 10.0, 12.9], [-4.01, 12.11, 12.95], [-6.49, 8.31, 13.21], [-1.93, 8.14, 13.73], [2.63, 7.97, 14.24], [0.14, 4.16, 14.51], [1.01, 6.28, 14.56], [-1.37, 6.64, 14.81], [-5.14, 10.62, 14.97], [-3.89, 12.52, 15.17], [0.22, 1.07, 15.32], [2.46, 5.01, 15.75], [1.28, 3.07, 16.0], [-4.18, 9.14, 16.32], [1.06, 7.2, 16.58], [-3.12, 11.14, 17.0], [-0.94, 7.83, 17.15], [-6.11, 9.73, 17.35], [-3.46, 13.71, 17.51], [2.51, 5.93, 17.77], [3.37, 8.04, 17.82], [0.89, 4.24, 18.08], [-0.97, 4.07, 18.6], [-4.76, 12.04, 19.11], [-7.24, 8.23, 19.37], [-6.38, 10.35, 19.43], [-0.4, 2.57, 19.68], [2.24, 6.55, 19.84], [-2.93, 8.45, 20.04], [-0.75, 5.14, 20.19], [-4.94, 9.09, 20.61], [0.27, 7.15, 20.9], [-5.16, 13.24, 21.17], [-6.33, 11.26, 21.45], [-4.01, 15.22, 21.78], [0.02, 3.71, 22.01], [1.25, 5.64, 22.29], [-2.54, 9.62, 22.27], [-4.86, 9.91, 22.71], [-4.03, 12.09, 22.62], [-6.42, 8.23, 22.91], [-0.02, 0.03, 23.49], [2.68, 7.89, 23.88], [0.04, 4.17, 24.33], [0.95, 6.39, 24.26], [-1.36, 6.66, 24.5], [-5.12, 10.71, 24.78], [-4.07, 12.67, 24.68], [0.39, 1.24, 24.78], [2.32, 5.17, 25.46], [1.39, 3.11, 25.58], [2.12, 9.08, 6.8], [-5.18, 7.07, 6.8], [-1.36, 2.82, 7.52], [-7.15, 7.63, 7.69], [0.28, 9.61, 7.55], [-1.55, 5.54, 7.81], [-3.84, 5.82, 8.09], [-2.9, 8.03, 7.98], [-1.1, 12.47, 8.45], [-2.88, 12.17, 8.83], [-2.91, 3.97, 9.4], [-0.8, 8.24, 9.71], [0.03, 10.44, 9.63], [-2.3, 10.72, 10.03], [-4.16, 6.58, 10.03], [3.51, 8.5, 10.35], [-2.77, 13.27, 10.53], [1.5, 9.09, 10.86], [-6.1, 7.11, 11.18], [-3.17, 5.06, 11.43], [0.11, 11.26, 11.7], [-2.15, 7.07, 12.13], [-1.91, 11.9, 12.28], [-5.14, 5.66, 12.49], [-0.56, 1.5, 12.65], [1.55, 10.0, 12.9], [-2.08, 3.97, 12.95], [-0.08, 8.31, 13.21], [-8.35, 8.14, 13.73], [-3.79, 7.97, 14.24], [-1.79, 12.3, 14.51], [-5.41, 6.28, 14.56], [-3.31, 14.77, 14.81], [1.27, 10.62, 14.97], [-1.96, 4.38, 15.17], [-1.72, 9.21, 15.32], [-3.96, 5.01, 15.75], [-0.65, 11.21, 16.0], [2.23, 9.14, 16.32], [-5.36, 7.2, 16.58], [-1.18, 3.0, 17.0], [-7.36, 7.83, 17.15], [0.31, 9.73, 17.35], [-1.53, 5.57, 17.51], [-3.91, 5.93, 17.77], [-3.05, 8.04, 17.82], [-1.04, 12.38, 18.08], [-2.9, 12.21, 18.6], [-2.82, 3.9, 19.11], [-0.82, 8.23, 19.37], [0.04, 10.35, 19.43], [-2.34, 10.71, 19.68], [-4.18, 6.55, 19.84], [3.49, 8.45, 20.04], [-2.68, 13.28, 20.19], [1.48, 9.09, 20.61], [-6.15, 7.15, 20.9], [-3.22, 5.1, 21.16], [0.09, 11.26, 21.46], [-2.07, 7.08, 21.78], [-1.92, 11.85, 22.0], [-5.16, 5.64, 22.28], [-0.6, 1.48, 22.28], [1.57, 9.91, 22.7], [-2.09, 3.95, 22.62], [0.0, 8.24, 22.92], [-1.96, 8.17, 23.49], [-3.74, 7.89, 23.88], [-1.91, 12.34, 24.29], [-5.48, 6.39, 24.24], [-3.3, 14.78, 24.48], [1.33, 10.71, 24.78], [-2.13, 4.53, 24.68], [-1.56, 9.41, 24.76], [-4.1, 5.15, 25.44], [-0.54, 11.26, 25.5], [-1.2, 12.33, 39.28], [-3.04, 6.63, 38.74], [-2.24, 13.8, 37.3], [-4.16, 4.63, 37.1], [-3.36, 11.81, 35.68], [-5.21, 6.11, 35.11], [-3.07, 13.62, 32.04], [-4.15, 4.68, 31.48], [-2.01, 12.19, 30.05], [-3.06, 6.68, 29.84], [-5.4, 6.02, 28.4], [-1.98, 5.19, 27.93], [-0.42, 9.07, 39.28], [-2.27, 3.38, 38.74], [-1.47, 10.55, 37.3], [1.1, 9.52, 37.1], [-2.59, 8.55, 35.68], [0.05, 10.99, 35.11], [-2.29, 10.35, 31.99], [1.1, 9.51, 31.48], [-1.24, 8.82, 30.02], [-2.26, 3.38, 29.89], [-0.1, 10.87, 28.56], [-1.22, 1.94, 27.85], [0.35, 5.82, 39.28], [2.99, 8.26, 38.74], [-0.7, 7.29, 37.3], [1.88, 6.26, 37.1], [-1.81, 5.29, 35.68], [0.82, 7.74, 35.11], [-1.55, 7.09, 32.05], [1.89, 6.3, 31.47], [-0.46, 5.64, 30.07], [2.98, 8.28, 29.83], [0.65, 7.6, 28.38], [-4.32, 14.96, 27.83], [1.12, 2.56, 39.28], [-4.59, 13.14, 38.74], [0.08, 4.04, 37.3], [-5.7, 11.14, 37.1], [-1.04, 2.04, 35.68], [1.6, 4.48, 35.11], [-0.74, 3.84, 32.06], [-5.69, 11.15, 31.46], [0.29, 2.35, 30.07], [-4.57, 13.18, 29.84], [1.43, 4.37, 28.53], [-3.5, 11.69, 27.87], [-6.45, 7.44, 39.28], [-3.81, 9.89, 38.74], [-7.5, 8.92, 37.3], [-4.93, 7.89, 37.1], [-4.13, 15.06, 35.68], [-5.98, 9.37, 35.11], [-0.0, 0.56, 32.04], [-4.94, 7.93, 31.46], [-7.28, 7.25, 30.03], [-3.8, 9.89, 29.82], [-6.16, 9.26, 28.43], [-2.76, 8.43, 27.81]], "relaxed_positions_A": [[-4.29, 9.08, 6.8], [1.24, 7.07, 6.8], [-3.29, 10.96, 7.52], [-0.73, 7.63, 7.69], [-6.14, 9.61, 7.55], [-3.49, 13.68, 7.81], [2.58, 5.82, 8.09], [3.51, 8.03, 7.98], [0.83, 4.33, 8.45], [-0.94, 4.03, 8.83], [-4.84, 12.11, 9.4], [-7.22, 8.24, 9.71], [-6.39, 10.44, 9.63], [-0.37, 2.58, 10.03], [2.26, 6.58, 10.03], [-2.91, 8.5, 10.35], [-0.83, 5.13, 10.53], [-4.92, 9.09, 10.86], [0.32, 7.11, 11.18], [-5.1, 13.2, 11.43], [-6.31, 11.26, 11.7], [-4.08, 15.2, 12.13], [0.03, 3.76, 12.28], [1.28, 5.66, 12.49], [-2.5, 9.64, 12.65], [-4.87, 10.0, 12.9], [-4.01, 12.11, 12.95], [-6.49, 8.31, 13.21], [-1.93, 8.14, 13.73], [2.63, 7.97, 14.24], [0.14, 4.16, 14.51], [1.01, 6.28, 14.56], [-1.37, 6.64, 14.81], [-5.14, 10.62, 14.97], [-3.89, 12.52, 15.17], [0.22, 1.07, 15.32], [2.46, 5.01, 15.75], [1.28, 3.07, 16.0], [-4.18, 9.14, 16.32], [1.06, 7.2, 16.58], [-3.12, 11.14, 17.0], [-0.94, 7.83, 17.15], [-6.11, 9.73, 17.35], [-3.46, 13.71, 17.51], [2.51, 5.93, 17.77], [3.37, 8.04, 17.82], [0.89, 4.24, 18.08], [-0.97, 4.07, 18.6], [-4.76, 12.04, 19.11], [-7.24, 8.23, 19.37], [-6.38, 10.35, 19.43], [-0.4, 2.57, 19.68], [2.24, 6.55, 19.84], [-2.93, 8.45, 20.04], [-0.75, 5.14, 20.19], [-4.94, 9.09, 20.63], [0.28, 7.15, 20.89], [-5.15, 13.23, 21.14], [-6.33, 11.25, 21.47], [-4.02, 15.21, 21.81], [0.02, 3.72, 21.97], [1.27, 5.64, 22.29], [-2.53, 9.63, 22.3], [-4.86, 9.91, 22.7], [-4.03, 12.08, 22.6], [-6.41, 8.23, 22.92], [-0.02, 0.04, 23.49], [2.68, 7.88, 23.91], [0.02, 4.2, 24.33], [0.93, 6.41, 24.24], [-1.35, 6.67, 24.53], [-5.11, 10.73, 24.78], [-4.09, 12.7, 24.62], [0.39, 1.25, 24.81], [2.32, 5.18, 25.51], [1.38, 3.11, 25.53], [2.12, 9.08, 6.8], [-5.18, 7.07, 6.8], [-1.36, 2.82, 7.52], [-7.15, 7.63, 7.69], [0.28, 9.61, 7.55], [-1.55, 5.54, 7.81], [-3.84, 5.82, 8.09], [-2.9, 8.03, 7.98], [-1.1, 12.47, 8.45], [-2.88, 12.17, 8.83], [-2.91, 3.97, 9.4], [-0.8, 8.24, 9.71], [0.03, 10.44, 9.63], [-2.3, 10.72, 10.03], [-4.16, 6.58, 10.03], [3.51, 8.5, 10.35], [-2.77, 13.27, 10.53], [1.5, 9.09, 10.86], [-6.1, 7.11, 11.18], [-3.17, 5.06, 11.43], [0.11, 11.26, 11.7], [-2.15, 7.07, 12.13], [-1.91, 11.9, 12.28], [-5.14, 5.66, 12.49], [-0.56, 1.5, 12.65], [1.55, 10.0, 12.9], [-2.08, 3.97, 12.95], [-0.08, 8.31, 13.21], [-8.35, 8.14, 13.73], [-3.79, 7.97, 14.24], [-1.79, 12.3, 14.51], [-5.41, 6.28, 14.56], [-3.31, 14.77, 14.81], [1.27, 10.62, 14.97], [-1.96, 4.38, 15.17], [-1.72, 9.21, 15.32], [-3.96, 5.01, 15.75], [-0.65, 11.21, 16.0], [2.23, 9.14, 16.32], [-5.36, 7.2, 16.58], [-1.18, 3.0, 17.0], [-7.36, 7.83, 17.15], [0.31, 9.73, 17.35], [-1.53, 5.57, 17.51], [-3.91, 5.93, 17.77], [-3.05, 8.04, 17.82], [-1.04, 12.38, 18.08], [-2.9, 12.21, 18.6], [-2.82, 3.9, 19.11], [-0.82, 8.23, 19.37], [0.04, 10.35, 19.43], [-2.34, 10.71, 19.68], [-4.18, 6.55, 19.84], [3.49, 8.45, 20.04], [-2.68, 13.28, 20.19], [1.48, 9.09, 20.62], [-6.14, 7.15, 20.89], [-3.22, 5.09, 21.14], [0.09, 11.25, 21.48], [-2.08, 7.07, 21.81], [-1.92, 11.87, 21.96], [-5.14, 5.64, 22.28], [-0.59, 1.49, 22.3], [1.57, 9.91, 22.69], [-2.09, 3.95, 22.6], [0.0, 8.23, 22.92], [-1.96, 8.18, 23.48], [-3.73, 7.88, 23.9], [-1.92, 12.35, 24.28], [-5.49, 6.4, 24.23], [-3.28, 14.8, 24.52], [1.33, 10.73, 24.78], [-2.15, 4.57, 24.62], [-1.56, 9.39, 24.81], [-4.11, 5.16, 25.51], [-0.55, 11.25, 25.46], [-0.67, 12.46, 39.36], [-2.51, 6.77, 38.82], [-1.72, 13.94, 37.38], [-3.63, 4.77, 37.19], [-2.83, 11.94, 35.76], [-4.68, 6.24, 35.19], [-3.1, 13.62, 32.05], [-4.23, 4.66, 31.47], [-2.08, 12.18, 30.05], [-3.12, 6.69, 29.85], [-5.46, 6.05, 28.41], [-2.06, 5.17, 27.92], [0.1, 9.21, 39.36], [-1.74, 3.51, 38.82], [-0.94, 10.68, 37.38], [1.63, 9.65, 37.19], [-2.06, 8.68, 35.76], [0.58, 11.13, 35.19], [-2.31, 10.35, 32.0], [1.03, 9.48, 31.48], [-1.29, 8.8, 30.02], [-2.32, 3.4, 29.91], [-0.16, 10.89, 28.56], [-1.31, 1.92, 27.89], [0.88, 5.95, 39.36], [3.52, 8.4, 38.82], [-0.17, 7.43, 37.38], [2.4, 6.4, 37.19], [-1.29, 5.43, 35.76], [1.35, 7.87, 35.19], [-1.57, 7.09, 32.05], [1.82, 6.26, 31.48], [-0.52, 5.59, 30.08], [2.93, 8.26, 29.86], [0.59, 7.61, 28.41], [-4.39, 14.95, 27.84], [1.65, 2.7, 39.36], [-4.06, 13.28, 38.82], [0.6, 4.17, 37.38], [-5.18, 11.28, 37.19], [-0.51, 2.17, 35.76], [2.12, 4.62, 35.19], [-0.78, 3.83, 32.09], [-5.74, 11.14, 31.47], [0.24, 2.33, 30.1], [-4.64, 13.19, 29.86], [1.36, 4.37, 28.52], [-3.59, 11.71, 27.87], [-5.93, 7.58, 39.36], [-3.29, 10.02, 38.82], [-6.98, 9.06, 37.38], [-4.4, 8.02, 37.19], [-3.61, 15.2, 35.76], [-5.46, 9.5, 35.19], [-0.02, 0.57, 32.07], [-4.99, 7.91, 31.46], [-7.34, 7.27, 30.05], [-3.86, 9.92, 29.83], [-6.22, 9.28, 28.45], [-2.84, 8.42, 27.81]], "largest_force_eV_per_A": 0.046}, "notes_on_the_results": {"warnings": ["MoTe₂ has few states at its Fermi level, which its faces, strain or doping can therefore move, and it's calculated without spin–orbit coupling."]}, "run_times": ["structure search with the learned potential PET-MAD and D3 (212 atoms): 427 s on 16 vCPUs (AMD EPYC).", "r²SCAN+rVV10 potentials and edges of a bulk crystal in our DFT code (19 atoms): 6 s on 16 vCPUs (Intel Xeon).", "HSE06 band edges of a bulk crystal in our DFT code (19 atoms): 8 s on 60 vCPUs (AMD EPYC).", "r²SCAN+rVV10 relaxation of a slab in our DFT code, 5 runs (60 to 212 atoms): 43 to 2,388 s each on 16 vCPUs (AMD EPYC).", "r²SCAN+rVV10 single point of a slab in our DFT code, 3 runs (152 to 212 atoms): 195 to 982 s each on 60 vCPUs (AMD EPYC, Intel Xeon).", "r²SCAN+rVV10 single point of a slab in our DFT code, 2 runs (60 atoms): 138 to 139 s each on 16 vCPUs (AMD EPYC)."]}